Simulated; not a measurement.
{"formula": "FrAgCu2Se2", "space_group": "C2/m", "property": "band gap", "method": {"name": "HSE06, without phonons or spin–orbit coupling, but for the values that name the coupling", "program": "dft", "known_error": "In our tests on 80 compounds of Cu or Ag, HSE06 missed the measured gap by 0.35 eV on average, and was usually too narrow."}, "notes": ["HSE06's band edges were sought on its k-mesh, at points where the ground state's bands lie at or near their edges, and where its own levels pointed to a narrower gap. So a place that symmetry doesn't fix is usually taken from those bands, and is only rough.", "The change that spin–orbit coupling makes to the gap is from HSE06 made self-consistent with it.", "Coordinates of k are in the reciprocal axes of the conventional cell.", "The remaining notes are on the crystal's structure and ground state.", "Nearly all the compounds of Fr from which the hull is built are copies of like elements' compounds, so a missing competing phase is likelier than usual."], "structure": {"cell": {"a": 9.894, "b": 5.296, "c": 7.057, "beta": 91.16}, "sites": [["Fr", "2a", 0, 0, 0], ["Ag", "2d", 0, 0.5, 0.5], ["Cu", "4f", 0.25, 0.25, 0.5], ["Se", "4i", 0.3176, 0, 0.7461]], "relaxed_in": "r²SCAN+rVV10", "starting_structure": "a guess, made by putting other elements into another crystal's structure, with its cell estimated from like compounds, by learned potentials and a fit to DFT's volumes"}, "values": {"band_gap_eV": 2.63, "gap_type": "indirect, but nearly direct", "valence_top_at": "zone-boundary point k = (0, 0, 0.5)", "conduction_bottom_at": "near k = (0, 0, 0.2)", "least_direct_gap_eV": 2.65, "least_direct_gap_at": "zone-boundary point k = (0, 0, 0.5)", "band_gap_with_spin_orbit_eV": 2.57, "least_direct_gap_with_spin_orbit_eV": 2.59}, "ground_state": {"method": "r²SCAN+rVV10", "program": "dft", "energy_above_hull_meV_per_atom": 73, "band_gap_eV": 1.76, "band_gap_with_spin_orbit_eV": 1.72, "magnetic_order": "none"}, "notes_on_the_results": {"notes": ["At their nearest, the two edges' k-points lie 0.27 Å⁻¹ apart."]}, "run_times": {"this_property": ["HSE06 single point with band energies, 2 runs (6 atoms): 11 s (64 k-points, bands at 5 k-points) and 16 s (30 k-points, bands at 1 k-point) on 16 vCPUs.", "HSE06+SOC single point with band energies (6 atoms, 30 k-points, bands at 1 k-point): 4.2 min on 32 vCPUs (Intel Xeon).", "Together these used 2.3 vCPU-hours."]}}